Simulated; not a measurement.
{"formula": "Ni6Ga2H", "space_group": "Fm-3m", "property": "magnetic ground state among collinear orders", "method": {"name": "r²SCAN", "program": "dft", "known_error": "On metals of V to Ni other than oxides and halides in our tests, it told rightly whether a magnet has a net moment or is an antiferromagnet in 82 of 96, made strong magnets' net moments 14% too large on average, and gave moments to 13 of 22 that have no magnetic order. Its competing phases and elements may have used any of our builds. Put on one zero, their energies agreed within 0.13 meV per atom in nine of ten, but about one magnetic run in fifty ended in another state."}, "notes": ["The moments are spins alone, and a site's is that within a sphere whose radius is about 0.4 of its atom's shortest bond.", "Moments that are too large can reverse the polarisation's sign, as they do in iron.", "In our tests r²SCAN made most magnetic metals' net moments too large, a few by over half. A weak moment can be several times too large, and even a large one may not be real."], "caution": "Some of these results are doubtful; see the notes after them.", "structure": {"cell": {"a": 7.123}, "sites": [["Ni", "24e", 0.2531, 0, 0], ["Ga", "8c", 0.25, 0.25, 0.25], ["H", "4a", 0, 0, 0]], "relaxed_in": "r²SCAN", "starting_structure": "a guess, made by putting other elements into another crystal's structure, and relaxing or resizing it with learned potentials"}, "values": {"magnetic_order": "ferromagnetic", "kind_of_order_is_decided_in_this_method": true, "net_moment_μB_per_formula_unit": 0.99, "magnetisation_T": 0.13, "site_moments_μB": {"Ni": 0.2}, "spin_polarisation_at_fermi_level_percent": -75, "list_of_orders": [{"order": "parallel spins", "energy_meV_per_magnetic_atom": 0}, {"order": "no moments", "energy_meV_per_magnetic_atom": 7.4}]}, "ground_state": {"method": "r²SCAN", "program": "dft", "energy_above_hull_meV_per_atom": 0}, "notes_on_the_results": {"notes": ["By their coarse meshes of k-points, the list's energies can be several meV off.", "The polarisation is averaged over about 0.1 eV, and is negative since it favours the minority spin.", "Learned potentials relaxed some other structures of this formula and put them higher, and DFT didn't calculate them, so one may still be lower.", "DFT often gives a metal weak moments that the real one lacks, so this one's may not be real.", "This is the lowest state found from seven collinear starts. The list's distances and energies, per Ni, are from rougher runs with fewer k-points, on the structure relaxed from parallel spins. With the full k-points, and relaxed only where that promised a gain, the best other state lies 7.2 meV per Ni higher."]}}